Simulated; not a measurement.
{"material": "F-43m CdTe(110) on F-43m ZnS(110)", "family": "junctions of semiconductors and insulators", "design": {"substrate": "ZnS", "film": "CdTe", "fit": 1}, "method": "One abrupt interface between two stoichiometric slabs in vacuum, at 0 K, with the film strained to the substrate. Indices are on the axes of each space group's standard setting. Each crystal was relaxed beforehand in r²SCAN+rVV10 in VASP. The learned potential PET-MAD ranked its faces and endings, and with D3 chose the arrangement, and but for magnetic metals and some other magnets set the film's thinning and inner displacements and each slab's far face, which DFT holds as they are. r²SCAN+rVV10 in our DFT code (PAW, 480 eV, dipole correction) relaxed up to 6 Å on each side of the interface, and the same atoms of each slab alone, for up to three pairs of endings. The values are those of the pair with the highest work of separation less the cost of its two cuts, which is the potential's less what the bare slabs gain in DFT. Band edges are those of the unstrained bulk crystals in HSE06, plus any spin–orbit shift from r²SCAN in VASP, lined up by the atoms' potentials in each slab's middle, and followed to the interface along any field there.", "check_against_measurements": {"summary": "The valence offsets were compared with published measurements on 103 pairs, whatever face was measured, and the conduction offsets on 40, many of them derived from measured gaps. They were 0.91 and 0.93 eV off (root mean square). Half of the valence offsets were within 0.38 eV, but 19 missed by over 1 eV, and the worst by 3.9 eV. Sorted afterwards, those with a face that is said to be made neutral by a partly filled plane, or with a warning of a field, did no better than predicting no change, and those with a gap of over 6 eV were about 1.2 eV off. The work and the dipole are unchecked. About a fifth of the library was added after this comparison: most of its magnets, ordered alloys and semimetals, every crystal of over 24 atoms, and those with Pr, Nd or a noble gas.", "properties": {"valence offset": {"bar": "missed, with a mean error in a change of 0.92 eV, against a bar of 0.35 and 1.76 for predicting no change", "least_change_taken_as_resolved": "0.95 eV"}, "conduction offset": {"bar": "missed, with a mean error in a change of 0.70 eV, against a bar of 0.35 and 1.42 for predicting no change", "least_change_taken_as_resolved": "0.95 eV"}}}, "known_limit": "Our DFT code often warns that a k-mesh, which is shifted off Γ, lacks the crystal's symmetry. For 107 bulk crystals with that warning, the HSE06 gaps were within 0.1 eV of VASP's. Its effect on the slabs is untested.", "warnings": ["Nothing tests how far the two crystals would react in time, or whether this interface could be grown. Other faces, endings or oxygen contents can give very different values."], "substrate": {"formula": "ZnS", "space_group": "F-43m", "lattice_lengths_A": [5.37, 5.37, 5.37], "face": "(110)", "cells_in_the_ending": 1, "outer_planes_before_relaxing": "ZnS, ZnS at 1.9 Å", "on_the_relaxed_bare_face": "each element's outermost atom lies at a depth of 0.0 Å for S and 0.6 Å for Zn", "hse06_gap_eV": 3.4, "r2scan_rvv10_gap_without_spin_orbit_coupling_eV": 2.7, "spin_orbit_coupling_included": true, "bare_ionisation_energy_eV": 6.79, "bare_electron_affinity_eV": 3.39}, "film": {"formula": "CdTe", "space_group": "F-43m", "lattice_lengths_A": [6.527, 6.527, 6.527], "face": "(110)", "cells_in_the_ending": 1, "outer_planes_before_relaxing": "CdTe, CdTe at 2.3 Å", "on_the_relaxed_bare_face": "each element's outermost atom lies at a depth of 0.0 Å for Te and 0.8 Å for Cd", "note": "The lattice lengths are the unstrained crystal's, and the bare levels the strained film's.", "hse06_gap_eV": 1.29, "r2scan_rvv10_gap_without_spin_orbit_coupling_eV": 1.17, "spin_orbit_coupling_included": true, "bare_ionisation_energy_eV": 5.46, "bare_electron_affinity_eV": 4.17}, "fit": "2 cells of CdTe(110) on 3 of ZnS(110), with [001] along [1-1-2], in 61.2 Å² and 100 atoms; the film is strained by +0.8% and +0.8% in the plane and −0.6% along its normal", "values": {"valence_offset_eV": 1.01, "conduction_offset_eV": -1.11, "work_of_separation_J_per_m2": 0.26, "shortest_distance_across_A": 2.67, "interface_dipole_eV": -0.32, "alignment": "straddling (type I), with the lower conduction edge in CdTe and the higher valence edge in CdTe"}, "standard_errors": {}, "definitions": {"valence_offset_eV": "The film's valence edge less the substrate's.", "conduction_offset_eV": "The film's conduction edge less the substrate's.", "work_of_separation_J_per_m2": "The energy to part the interface into two relaxed slabs, with the film still strained.", "shortest_distance_across_A": "The shortest distance between an atom of the substrate and one of the film.", "interface_dipole_eV": "How far joining raises the film's levels against the substrate's, from where a common vacuum level puts them."}, "search": ["the learned potential PET-MAD, with D3's dispersion, relaxed 32 placings, and has a work of separation of 0.28 J/m² for this one", "ZnS ends, before relaxing and in one cell of its face, in ZnS, ZnS at 1.9 Å", "CdTe ends, before relaxing and in one cell of its face, in CdTe, CdTe at 2.3 Å"], "other_endings": [], "bonding": "shortest distance across 2.67 Å (Cd–S, the film's atom first); contacts within 1.17 times their covalent radii and 0.7 Å of both atoms' shortest: Cd–S 3.3 per nm² at 2.67–2.69 Å, Te–Zn 3.3 per nm² at 2.68–2.78 Å", "structure": {"cell_A": [[3.798, 5.37, 0.0], [-7.595, 5.37, 0.0], [0.0, 0.0, 53.76]], "symbols": "Zn S Zn S Zn S Zn S Zn S Zn S Zn S Zn S Zn S Zn S Zn S Zn S Zn S Zn S Zn S Zn S Zn S Zn S Zn S Zn S Zn S Zn S Zn S Zn S Zn S Zn S Zn S Zn S Zn S Zn S Cd Te Cd Te Cd Te Cd Te Cd Te Cd Te Cd Te Cd Te Cd Te Cd Te Cd Te Cd Te Cd Te Cd Te Cd Te Cd Te Cd Te Cd Te Cd Te Cd Te", "substrate_atoms": 60, "positions_from_the_learned_potential_A": [[-1.9, 8.44, 7.34], [-3.8, 4.12, 6.77], [-3.8, 5.37, 8.71], [-1.9, 6.71, 8.81], [-1.9, 8.07, 10.72], [-3.8, 9.42, 10.67], [-3.8, 5.37, 12.59], [-1.9, 6.71, 12.59], [-1.9, 8.06, 14.49], [-3.8, 4.03, 14.49], [-3.8, 5.37, 16.39], [-1.9, 6.71, 16.39], [-1.9, 8.06, 18.29], [-3.8, 9.4, 18.29], [-3.81, 5.37, 20.15], [-1.9, 6.68, 20.15], [-1.96, 8.07, 22.0], [-3.85, 9.38, 22.05], [-3.85, 5.65, 23.45], [-1.93, 6.7, 23.85], [1.9, 3.07, 7.34], [-3.8, 9.49, 6.77], [-3.8, 10.74, 8.71], [-5.7, 6.71, 8.81], [1.9, 2.7, 10.72], [0.0, 4.05, 10.67], [-3.8, 10.74, 12.59], [-5.7, 6.71, 12.59], [1.9, 2.69, 14.49], [-3.8, 9.4, 14.49], [0.0, 0.0, 16.39], [-5.7, 6.71, 16.39], [-5.7, 8.06, 18.29], [0.0, 4.03, 18.29], [3.77, 5.38, 20.17], [-5.71, 6.71, 20.21], [1.84, 2.68, 22.13], [0.04, 4.12, 22.18], [3.73, 5.34, 23.95], [-5.77, 6.68, 24.05], [-1.9, 3.07, 7.34], [-0.0, 4.12, 6.77], [0.0, 5.37, 8.71], [-1.9, 1.34, 8.81], [-1.9, 2.7, 10.72], [-3.8, 4.05, 10.67], [-0.0, 5.37, 12.59], [1.9, 6.71, 12.59], [-1.9, 2.69, 14.49], [-0.0, 4.03, 14.49], [-0.0, 5.37, 16.39], [1.9, 6.71, 16.39], [-1.9, 2.69, 18.29], [-3.8, 4.03, 18.29], [0.03, 5.36, 20.21], [-1.89, 1.38, 20.2], [-1.78, 2.67, 22.15], [-3.8, 3.94, 22.01], [0.14, 5.64, 24.02], [-1.74, 1.51, 24.1], [-2.52, 2.28, 46.2], [0.13, 2.0, 46.99], [0.97, 3.19, 44.59], [0.01, 5.87, 44.48], [1.0, 7.26, 42.22], [0.03, 1.88, 42.22], [1.0, 3.24, 39.93], [0.03, 5.91, 39.93], [1.0, 7.26, 37.63], [0.03, 1.88, 37.63], [1.0, 3.24, 35.34], [0.03, 5.91, 35.34], [1.0, 7.26, 33.05], [0.03, 1.88, 33.04], [1.0, 3.24, 30.75], [0.03, 5.91, 30.75], [0.99, 7.25, 28.35], [0.02, 1.82, 28.53], [1.3, 2.74, 26.26], [-0.09, 5.29, 26.64], [-6.32, 4.96, 46.2], [-3.67, 4.68, 46.99], [-2.83, 5.87, 44.59], [-3.78, 8.56, 44.48], [-2.8, 9.95, 42.22], [-3.76, 4.56, 42.22], [-2.8, 5.92, 39.93], [-3.76, 8.59, 39.93], [-2.8, 9.95, 37.63], [-3.76, 4.56, 37.63], [-2.8, 5.92, 35.34], [-3.76, 8.59, 35.34], [-2.8, 9.95, 33.05], [-3.76, 4.56, 33.04], [-2.8, 5.92, 30.75], [-3.76, 8.59, 30.75], [-6.48, 4.65, 28.65], [-3.72, 4.63, 28.33], [-2.58, 6.57, 26.46], [-3.7, 9.11, 26.2]], "relaxed_positions_A": [[-1.9, 8.44, 7.34], [-3.8, 4.12, 6.77], [-3.8, 5.37, 8.71], [-1.9, 6.71, 8.81], [-1.9, 8.07, 10.72], [-3.8, 9.42, 10.67], [-3.8, 5.37, 12.59], [-1.9, 6.71, 12.59], [-1.9, 8.06, 14.49], [-3.8, 4.03, 14.49], [-3.8, 5.37, 16.39], [-1.9, 6.71, 16.39], [-1.9, 8.06, 18.29], [-3.8, 9.4, 18.29], [-3.81, 5.37, 20.15], [-1.9, 6.69, 20.15], [-1.96, 8.07, 22.01], [-3.85, 9.38, 22.06], [-3.86, 5.65, 23.46], [-1.94, 6.69, 23.85], [1.9, 3.07, 7.34], [-3.8, 9.49, 6.77], [-3.8, 10.74, 8.71], [-5.7, 6.71, 8.81], [1.9, 2.7, 10.72], [0.0, 4.05, 10.67], [-3.8, 10.74, 12.59], [-5.7, 6.71, 12.59], [1.9, 2.69, 14.49], [-3.8, 9.4, 14.49], [0.0, 0.0, 16.39], [-5.7, 6.71, 16.39], [-5.7, 8.06, 18.29], [0.0, 4.03, 18.29], [3.77, 5.38, 20.17], [-5.71, 6.71, 20.21], [1.83, 2.69, 22.13], [0.04, 4.12, 22.18], [3.71, 5.35, 23.93], [-5.78, 6.69, 24.06], [-1.9, 3.07, 7.34], [-0.0, 4.12, 6.77], [0.0, 5.37, 8.71], [-1.9, 1.34, 8.81], [-1.9, 2.7, 10.72], [-3.8, 4.05, 10.67], [0.0, 5.37, 12.59], [1.9, 6.71, 12.59], [-1.9, 2.69, 14.49], [0.0, 4.03, 14.49], [0.0, 5.37, 16.39], [1.9, 6.71, 16.39], [-1.9, 2.69, 18.29], [-3.8, 4.03, 18.29], [0.03, 5.37, 20.21], [-1.89, 1.38, 20.2], [-1.79, 2.67, 22.16], [-3.81, 3.94, 22.01], [0.14, 5.63, 24.01], [-1.76, 1.52, 24.11], [-2.51, 2.27, 46.2], [0.14, 1.99, 46.99], [0.98, 3.19, 44.59], [0.02, 5.87, 44.48], [1.01, 7.26, 42.23], [0.05, 1.88, 42.23], [1.01, 3.23, 39.93], [0.05, 5.9, 39.93], [1.01, 7.26, 37.64], [0.05, 1.88, 37.64], [1.01, 3.23, 35.34], [0.05, 5.9, 35.34], [1.01, 7.26, 33.05], [0.05, 1.88, 33.05], [1.01, 3.23, 30.76], [0.05, 5.9, 30.75], [1.0, 7.24, 28.34], [0.03, 1.81, 28.55], [1.32, 2.73, 26.27], [-0.09, 5.26, 26.65], [-6.31, 4.96, 46.2], [-3.66, 4.68, 46.99], [-2.82, 5.87, 44.59], [-3.77, 8.55, 44.48], [-2.79, 9.95, 42.23], [-3.75, 4.56, 42.23], [-2.79, 5.92, 39.93], [-3.75, 8.59, 39.93], [-2.79, 9.95, 37.64], [-3.75, 4.56, 37.64], [-2.79, 5.92, 35.34], [-3.75, 8.59, 35.34], [-2.79, 9.95, 33.05], [-3.75, 4.56, 33.05], [-2.79, 5.92, 30.76], [-3.75, 8.59, 30.75], [-6.47, 4.64, 28.65], [-3.71, 4.62, 28.34], [-2.57, 6.56, 26.46], [-3.69, 9.11, 26.19]], "largest_force_eV_per_A": 0.012}, "run_times": ["structure search with the learned potential PET-MAD and D3 (100 atoms): 230 s on 16 vCPUs (AMD EPYC).", "r²SCAN+rVV10 potentials and edges of a bulk crystal in our DFT code, 2 runs (2 atoms): 4 s each on 16 vCPUs (AMD EPYC).", "HSE06 band edges of a bulk crystal in our DFT code, 2 runs (2 atoms): 9 s each on 16 vCPUs (AMD EPYC, Intel Xeon).", "r²SCAN+rVV10 relaxation of a slab in our DFT code, 3 runs (40 to 100 atoms): 22 to 305 s each on 16 vCPUs (AMD EPYC, Intel Xeon).", "r²SCAN+rVV10 single point of a slab in our DFT code, 3 runs (40 to 100 atoms): 30 to 112 s each on 16 vCPUs (AMD EPYC)."]}